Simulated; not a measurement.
{"material": "amorphous Si₄₉Sr₄₂Al₉ oxide", "family": "silicate, aluminate and oxynitride glasses", "design": {"Al": 9, "Mg": 0, "Sr": 42, "La": 0, "Y": 0, "Sc": 0, "Ta": 0, "Ti": 0, "nitrogen": 0}, "nominal_atomic_percent": {"Si": 19.33, "Sr": 16.57, "Al": 3.55, "O": 60.55}, "method": "One small cell of this glass, which a learned potential quenched from the melt. r²SCAN in the DFT code relaxed the atoms without spin, in a cell whose volume the potential had set, and HSE06 was run on the result. A gap lies between a cell's highest filled and lowest empty levels at Γ, so tail and defect states count. The formation energy is from the elements' crystals and O₂ and N₂ molecules, with no correction. The quench is many orders of magnitude faster than any real melt's, and the glass has no hydrogen or pores, so a deposited film may be denser or lighter. This composition may crystallise or unmix when it is really melted.", "check_against_measurements": "None of these values has been checked against measurements.", "atoms_in_the_cell": {"Al": 4, "O": 49, "Si": 15, "Sr": 13}, "shows_crystalline_order": false, "formation_energy_ev_per_atom": -3.139, "r2scan_gap_ev": 3.999, "hse06_gap_ev": 5.068, "relaxation": {"converged": true, "steps": 7, "energy_change_ev": -0.117, "largest_force_left_ev_per_angstrom": 0.04}, "structure_from_the_learned_potential": {"cubic_cell_side_angstrom": 10.632, "positions_angstrom": {"Al": [[0.816, 3.688, 9.347], [0.419, 0.865, 9.906], [0.175, 10.228, 7.153], [5.768, 0.805, 1.704]], "O": [[7.22, 2.367, 9.648], [6.651, 5.85, 2.14], [3.407, 3.639, 6.392], [6.466, 0.793, 7.702], [9.492, 2.03, 1.522], [7.929, 3.797, 0.792], [9.879, 5.839, 2.415], [0.855, 1.317, 3.164], [9.361, 1.24, 9.767], [6.376, 9.398, 6.057], [9.307, 10.251, 2.654], [4.873, 7.71, 3.083], [7.136, 10.499, 1.021], [5.005, 5.647, 7.005], [9.703, 3.712, 5.425], [7.841, 7.235, 8.482], [3.432, 8.95, 1.226], [6.043, 1.334, 5.163], [6.019, 3.343, 7.425], [0.436, 3.546, 7.616], [1.569, 2.192, 9.912], [2.782, 9.253, 3.834], [1.011, 10.354, 8.694], [2.561, 7.329, 5.671], [6.43, 2.113, 2.691], [4.938, 10.374, 2.828], [10.524, 1.222, 6.482], [0.964, 9.521, 5.722], [4.128, 3.768, 9.005], [8.448, 2.666, 7.35], [1.609, 5.053, 10.07], [9.833, 3.758, 9.976], [4.115, 0.122, 6.634], [0.604, 0.091, 0.861], [0.636, 7.662, 3.822], [3.39, 6.943, 10.304], [9.342, 9.229, 7.414], [7.443, 8.398, 2.639], [3.474, 4.786, 1.405], [9.202, 6.875, 6.202], [4.622, 1.543, 0.615], [1.538, 5.181, 3.773], [4.571, 9.169, 9.36], [6.283, 3.943, 4.543], [10.514, 7.054, 8.582], [4.051, 2.624, 3.76], [5.797, 7.843, 0.622], [1.573, 6.658, 1.509], [8.99, 8.659, 0.461]], "Si": [[0.713, 6.235, 2.897], [5.695, 0.213, 6.282], [10.407, 0.788, 2.113], [7.059, 2.283, 8.062], [9.958, 2.745, 6.688], [9.245, 7.551, 7.708], [6.223, 7.356, 2.154], [4.499, 4.151, 7.483], [2.568, 5.747, 0.509], [8.247, 9.47, 1.627], [8.787, 2.627, 10.613], [1.742, 8.408, 4.807], [3.998, 9.104, 2.773], [5.648, 2.513, 4.083], [4.326, 8.254, 0.012]], "Sr": [[7.403, 5.098, 6.408], [0.845, 8.435, 10.419], [8.606, 8.915, 4.9], [3.966, 5.161, 4.269], [2.601, 2.44, 1.708], [8.438, 3.907, 3.1], [2.381, 1.395, 5.204], [7.395, 9.602, 9.255], [4.462, 8.022, 7.101], [0.783, 5.529, 6.144], [5.584, 3.856, 0.44], [8.861, 5.981, 0.14], [3.742, 1.154, 9.009]]}}, "structure_relaxed_by_dft": {"cubic_cell_side_angstrom": 10.632, "positions_angstrom": {"Al": [[0.8, 3.699, 9.345], [0.4, 0.869, 9.882], [0.161, 10.229, 7.148], [5.76, 0.789, 1.699]], "O": [[7.223, 2.419, 9.636], [6.67, 5.834, 2.291], [3.415, 3.575, 6.393], [6.475, 0.803, 7.705], [9.511, 2.041, 1.479], [7.922, 3.817, 0.803], [9.892, 5.839, 2.424], [0.827, 1.302, 3.165], [9.35, 1.255, 9.733], [6.361, 9.394, 6.075], [9.284, 10.263, 2.628], [4.881, 7.719, 3.128], [7.102, 10.456, 1.001], [4.969, 5.633, 6.966], [9.743, 3.711, 5.405], [7.882, 7.246, 8.508], [3.49, 8.951, 1.224], [6.026, 1.315, 5.161], [6.012, 3.341, 7.404], [0.442, 3.559, 7.611], [1.547, 2.2, 9.915], [2.778, 9.252, 3.821], [0.996, 10.332, 8.693], [2.56, 7.35, 5.677], [6.453, 2.08, 2.687], [4.944, 10.38, 2.859], [10.52, 1.232, 6.501], [0.969, 9.524, 5.726], [4.119, 3.793, 9.001], [8.452, 2.701, 7.327], [1.576, 5.067, 10.086], [9.802, 3.79, 9.937], [4.121, 0.14, 6.664], [0.588, 0.084, 0.835], [0.625, 7.672, 3.842], [3.395, 6.919, 10.298], [9.325, 9.239, 7.386], [7.442, 8.402, 2.648], [3.468, 4.775, 1.401], [9.174, 6.89, 6.196], [4.617, 1.528, 0.609], [1.546, 5.202, 3.799], [4.625, 9.104, 9.367], [6.276, 3.911, 4.537], [10.557, 7.109, 8.523], [4.063, 2.6, 3.736], [5.791, 7.739, 0.665], [1.59, 6.677, 1.527], [8.977, 8.654, 0.448]], "Si": [[0.721, 6.25, 2.909], [5.695, 0.214, 6.296], [10.4, 0.792, 2.086], [7.065, 2.299, 8.046], [9.968, 2.761, 6.682], [9.25, 7.561, 7.698], [6.226, 7.331, 2.213], [4.486, 4.139, 7.475], [2.558, 5.745, 0.522], [8.232, 9.461, 1.617], [8.772, 2.657, 10.581], [1.742, 8.421, 4.805], [4.014, 9.106, 2.785], [5.662, 2.488, 4.062], [4.351, 8.208, 0.025]], "Sr": [[7.407, 5.078, 6.38], [0.827, 8.431, 10.413], [8.613, 8.948, 4.897], [3.958, 5.12, 4.316], [2.568, 2.446, 1.703], [8.485, 3.861, 3.098], [2.424, 1.439, 5.215], [7.417, 9.616, 9.234], [4.449, 8.023, 7.102], [0.758, 5.562, 6.166], [5.58, 3.87, 0.451], [8.865, 5.972, 0.15], [3.744, 1.207, 9.007]]}}, "run_times": ["a learned potential's quench at 7 K/ps in LAMMPS, 4 melts to a run, 4 runs (398 atoms): 3,507 to 3,582 s each on 4 vCPUs (AMD EPYC).", "a learned potential's quench of 6 small cells in LAMMPS (79 atoms): 247 s on 4 vCPUs (AMD EPYC).", "r²SCAN relaxation, 6 runs (79 to 81 atoms): 28 to 71 s each on 16 vCPUs (AMD EPYC, Intel Xeon).", "r²SCAN single point, 6 runs (79 to 81 atoms): 12 to 20 s each on 16 vCPUs (Intel Xeon).", "HSE06 single point, 6 runs (79 to 81 atoms): 19 to 35 s each on 16 vCPUs (AMD EPYC, Intel Xeon)."]}